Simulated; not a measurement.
{"formula": "K3Al2Sb3", "space_group": "Cmcm", "property": "orbital make-up of the electronic states", "method": {"name": "r²SCAN+rVV10, with Löwdin's projections of the states", "program": "our DFT code", "known_error": "In our tests on 61 crystals, our DFT code and VASP agreed within 0.05 eV on a centre and 1 point on a share nine times in ten, but another choice of orbitals often changes a share by 10 to 60% of itself, and typically moves a centre by 0.1 eV, or by 0.3 for an early metal's d and 0.7 for a metal's p."}, "notes": ["Our DFT code projects the states on free atoms' orbitals, made orthogonal by Löwdin's method, and our own script averages over energy, so counts and shares are approximate.", "A shell's centre is the mean energy of the middle 80% of its filled states, over all its element's atoms, and its marks are the means around their 10% and 90% points. Its count includes its share of the bonds, so a formally empty shell has one too.", "Energies are from the valence-band top, and states are counted down to −17 eV. A shell may have gaps between its marks, so its centre is a mean and needn't be a level. Weight in a distant band can pull a mark far out, and the centre too.", "The shares of the highest filled and the lowest empty state are means over any states that are degenerate with them. Those within 0.3 eV can differ, since a flatter band nearby can outweigh that state.", "These states are calculated without spin–orbit coupling, which would split Sb 5p.", "The remaining notes are on the crystal's structure and ground state.", "Without spin–orbit coupling, a narrow gap in r²SCAN+rVV10 of a compound of Sb, Te, Hg or Tl can be too wide as well as too narrow."], "caution": "Some of these results are doubtful; see the notes after them.", "structure": {"cell": {"a": 20.839, "b": 7.763, "c": 6.705}, "sites": [["K", "4c", 0, 0.1378, 0.25], ["K", "8g", 0.1794, 0.8251, 0.25], ["Al", "8e", 0.4179, 0, 0], ["Sb", "4c", 0, 0.6894, 0.25], ["Sb", "8g", 0.1507, 0.3091, 0.25]], "relaxed_in": "r²SCAN+rVV10", "starting_structure": "a guess, made by putting other elements into another crystal's structure, and relaxing or resizing it with learned potentials"}, "values": {"filled_shells": {"K 3p": {"electrons_per_atom": 6.0, "centre_eV": -14.74, "lower_mark_eV": -14.8, "upper_mark_eV": -14.6}, "Al 3p": {"electrons_per_atom": 1.9, "centre_eV": null, "lower_mark_eV": null, "upper_mark_eV": -1.3}, "Sb 5s": {"electrons_per_atom": 1.6, "centre_eV": -8.63, "lower_mark_eV": -10.2, "upper_mark_eV": -4.1}, "Sb 5p": {"electrons_per_atom": 4.1, "centre_eV": -1.86, "lower_mark_eV": -4.6, "upper_mark_eV": -0.5}}, "shares_within_0.3_eV_of_the_valence_band_top_percent": {"Sb 5p": 91, "Al 3p": 2, "Sb 5s": 1, "the rest": 6}, "shares_within_0.3_eV_of_the_conduction_band_bottom_percent": {"Sb 5p": 33, "Al 3p": 18, "the rest": 49}, "shares_of_the_highest_filled_state_percent": {"Sb 5p": 97, "the rest": 3}, "shares_of_the_lowest_empty_state_percent": {"Sb 5p": 32, "Al 3p": 18, "the rest": 50}}, "ground_state": {"method": "r²SCAN+rVV10", "program": "our DFT code", "energy_above_hull_meV_per_atom": 0, "magnetic_order": "none"}, "notes_on_the_results": {"notes": ["Part of Al 3p lies far down, among the s bands, which pull its lower mark down to −9.4 eV, and can pull its centre too, which comes out at −4.22 eV, so neither is given as a value.", "The highest energy at which K 3p holds most of the states is −14.62 eV, and the next band begins 3.85 eV above that.", "The rest of the states lies in shells that aren't named, such as most elements' outer s, or in no orbital, as between the atoms. At the conduction-band bottom it is so large that the named shells are a poor description. Most metals' empty p shells aren't projected on, so their neighbours' counts and shares take in part of that weight.", "The remaining notes are on the crystal's structure and ground state.", "The crystal's relaxation began in space group P2_1/m with 16 atoms in the primitive cell, and ended within 0.03 Å of the higher symmetry of space group Cmcm."]}, "run_times": {"this_property": ["Our DFT code, r²SCAN+rVV10 single point with density of states (16 atoms, 60 k-points, 432-point k-mesh for the density of states): 94 s on 16 vCPUs (Intel Xeon)."]}}